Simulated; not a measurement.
{"property": "cleavage with guests", "host": "AlN", "host_structure": "wurtzite", "plane": "(1 0 -1 0)", "guest": "C on N sites", "coverage": "1.62 per nm², which is 1 in 4 of the plane's own cells", "series": ["The cleavage of wurtzite AlN on (1 0 -1 0), with guests on N sites, 1 in 4 cells", "The cleavage of wurtzite AlN on (1 0 -1 0), with C on N sites"], "definition": "The guests lie in an ordered sheet at the cut. The work of separation is the energy to part the crystal at a cut, per unit area, and so is the sum of the two new faces' energies. The rigid one moves the two sides apart with no atom relaxed, and the traction is its slope with the opening. The relaxed work's change for each guest is the guest's energy on the new face less that in the crystal, which is the segregation energy in Rice and Wang's theory of embrittlement. A negative one weakens the crystal. The number of guests is fixed, as in a fast fracture, and every cell is neutral. The relaxed work takes them from their lowest form in the crystal to their lowest on a face, and the rigid one parts the crystal as it has relaxed around them. The rigid values are those of one cut. The cut one layer further along, or one that leaves the guests on the other half, can be weaker. Other defects of the same atoms in the crystal, such as an interstitial guest beside a vacancy, weren't searched, and may be lower. The z axis is the plane's normal, so a slab's upper face is (1 0 -1 0).", "method": "r²SCAN in VASP 6.6.1 (a patched build), on 64 sites that are 10.8 Å thick, in a cell of 7.96 × 7.96 Å at 77°, with about 12.5 Å of vacuum once they're apart. The learned potential PET-MAD ranked the plane's cuts, of which r²SCAN's lowest was taken, and searched the clean faces for a reconstruction in this cell. It then relaxed the guest from the faces' outermost N sites, and from each sort of N site in the crystal, in 87 relaxations. r²SCAN relaxed the lowest forms, and every value and structure here is DFT's. In the crystal the plane's lattice and the cell's lean were held, and its height relaxed on the coarser mesh, so the traction at no opening isn't quite zero. Moments were tried with the guest in the crystal and on a face. Proposed forms in which a layer peels off were left out, since in a metastable crystal they begin another phase. So were clean faces on which the search's heat or hard shakes had put an atom on another element's site, or sunk one metal below another, which takes diffusion. The slab's middle, with 16 of its atoms, was held as in the crystal. The rest was relaxed on 8 k-points, and the energy is on 25 k-points, with Gaussian smearing of 0.1 eV and, where its faces differ, a dipole correction. A relaxation had that only if the slab has a gap and its two vacuum levels differ by over 1 eV. The closed cell has the same points in the plane, and its cut was opened by lengthening its third vector, with fewer points along that as it opens. All values are from plane waves to 600 eV and the PAW datasets Al, N_GW_new and C_GW_new. Stresses were corrected for the basis's Pulay stress. Moments, parallel on each face, were tried on the atoms that lose bonds, in the rigid cut and in any low slab with a gap under 0.6 eV. A magnetic state is given if it's over 4 meV lower, so where moments are just setting in, a traction can be too high by a few per cent of the peak. PBEsol and r²SCAN+rVV10 repeated the key energies, and the traction at r²SCAN's peak, as single points on its structures, strained to their own lattices, but for r²SCAN+rVV10, which is on r²SCAN's. HSE06 repeated the relaxed work on the unstrained structures and 4 k-points, with r²SCAN's change to the finer mesh added. The other functionals had the starting moments of r²SCAN's magnetic states, and tried no others. Bader's charges are from critic2. Neighbours are listed out to 2.30 Å, or to 1.22 times the nearest one's distance if that is more, and gaps are those on the k-mesh. There is no spin–orbit coupling, zero-point motion or temperature.", "known_errors": "Values of this sort haven't been checked against measurements. In a few tests, a finer k-mesh, a thicker slab or single points in a second code, our DFT code, moved a guest's change in the relaxed work by about 0.01 eV, or under 1% of its cell's work. A harder search of 9 random cases moved none by over 0.01 eV. Those forms are included, but a face, or a guest on a site, may have a lower one too. The changes in the rigid work and the traction depend far more on the guest's form, and on how it lies to the cut: with N in AlN, two equally low forms give the first as 0.0 and −1.0 eV. ", "doubts": ["Some of these results are doubtful; see the notes after them."], "change_in_the_relaxed_work_eV_per_guest": {"r2SCAN": -0.78, "PBEsol": -0.75, "r2SCAN+rVV10": -0.82, "HSE06": -0.83}, "agreement_on_that_change": "The methods agree on the sign. They span 0.08 eV, or 10% of their mean size.", "change_in_the_relaxed_work_percent": {"r2SCAN": -4.2, "PBEsol": -4.1, "r2SCAN+rVV10": -4.0, "HSE06": -4.6}, "change_in_the_rigid_work_eV_per_guest": {"r2SCAN": -0.77, "PBEsol": -0.63, "r2SCAN+rVV10": -0.77}, "change_in_the_peak_traction_percent": {"r2SCAN": -1.4, "PBEsol": -1.0, "r2SCAN+rVV10": -1.4}, "agreement_on_the_traction's_change": "Every method is within 1.5 percentage points of zero.", "relaxed_work_of_separation_J_per_m2": {"with_guests": {"r2SCAN": 4.64, "PBEsol": 4.5, "r2SCAN+rVV10": 5.03, "HSE06": 4.46}, "clean": {"r2SCAN": 4.84, "PBEsol": 4.69, "r2SCAN+rVV10": 5.24, "HSE06": 4.67}}, "peak_traction_GPa": {"with_guests": {"r2SCAN": 43.9, "PBEsol": 41.7, "r2SCAN+rVV10": 44.7}, "clean": {"r2SCAN": 44.5, "PBEsol": 42.1, "r2SCAN+rVV10": 45.3}}, "cut": {"bonds_broken_in_the_cell": "8 Al–N of 1.89 Å", "outermost_atoms": "4 Al + 4 N on both faces", "gap_between_its_atomic_planes_ang": 1.79}, "perfect_crystal_r2SCAN": {"space_group": "P6_3mc (186)", "conventional_cell_to_which_the_indices_refer": {"a_ang": 3.105, "c_ang": 4.975, "gamma": 120.0}, "gap_eV": 4.93, "atoms": [{"element": "Al", "neighbours_ang": "3 N at 1.887, 1 N at 1.899", "bader_charge_e": 2.41}, {"element": "N", "neighbours_ang": "3 Al at 1.887, 1 Al at 1.899", "bader_charge_e": -2.41}]}, "guest_in_the_crystal_r2SCAN": {"distance_from_the_cut's_middle_ang": 0.9, "neighbours_ang": "3 Al at 1.934, 1 Al at 2.037", "bader_charge_e": -2.44, "moment_muB": 0.35, "expansion_along_the_normal_ang": 0.05, "gap_eV": 0.86, "starts_on_the_coarser_mesh": [{"start": "one of the search's", "energy_eV": 0.34, "distance_from_the_cut's_middle_ang": 0.89, "neighbours_ang": "3 Al at 1.928, 1 Al at 1.997"}, {"start": "a trial of moments on every atom", "ended": "as the one given"}, {"start": "a shake of the best", "energy_eV": 0.0}], "structure": {"cell_ang": [[6.21, -4.975, 0.0], [6.21, 4.975, 0.0], [0.0, 0.0, 10.802]], "atoms_ang": ["Al 0.000 0.025 0.975", "N 0.000 -1.890 0.911", "Al 1.557 -2.475 1.807", "N 1.552 -4.375 1.802", "Al 1.560 0.012 3.620", "N 1.554 -1.888 3.603", "Al 3.105 -2.477 4.502", "N 3.093 -4.374 4.502", "Al 3.118 0.009 6.287", "N 3.107 -1.888 6.296", "Al 4.656 -2.482 7.194", "N 4.634 -4.375 7.171", "Al 4.672 0.022 8.997", "N 4.658 -1.891 8.997", "Al 6.210 -2.425 9.912", "Al 3.101 0.015 0.898", "N 3.105 -1.888 0.898", "Al 4.652 -2.476 1.810", "N 4.639 -4.371 1.840", "Al 4.660 0.013 3.597", "N 4.658 -1.885 3.603", "Al 6.210 -2.479 4.502", "N 6.210 -4.378 4.509", "Al 6.210 0.008 6.294", "N 6.210 -1.891 6.299", "Al 7.763 -2.482 7.194", "N 7.786 -4.375 7.171", "Al 7.747 0.022 8.997", "N 7.761 -1.891 8.997", "Al 9.315 -2.482 9.907", "N 9.350 -4.376 9.901", "Al 6.210 0.028 0.901", "N 6.210 -1.883 0.908", "Al 7.768 -2.476 1.810", "N 7.781 -4.371 1.840", "Al 7.759 0.013 3.597", "N 7.762 -1.885 3.603", "Al 9.314 -2.477 4.502", "N 9.326 -4.374 4.502", "Al 9.301 0.009 6.287", "N 9.313 -1.888 6.296", "Al 10.866 -2.478 7.193", "N 10.873 -4.379 7.199", "Al 10.807 0.013 8.963", "N 10.854 -1.897 8.989", "Al 12.419 -2.446 9.901", "N 12.419 -4.365 9.906", "Al 9.318 0.015 0.898", "N 9.314 -1.888 0.898", "Al 10.863 -2.475 1.807", "N 10.867 -4.375 1.802", "Al 10.859 0.012 3.620", "N 10.866 -1.888 3.603", "Al 12.419 -2.475 4.502", "N 12.419 -4.375 4.501", "Al 12.419 0.014 6.308", "N 12.419 -1.888 6.299", "Al 13.972 -2.478 7.193", "N 13.966 -4.379 7.199", "Al 14.031 0.013 8.963", "N 13.985 -1.897 8.989", "Al 15.523 -2.482 9.907", "N 15.489 -4.376 9.901", "C 6.210 -4.462 9.903"]}}, "guest_on_a_face_r2SCAN": {"face": "upper", "height_over_the_host's_outermost_atom_ang": 0.1, "neighbours_ang": "1 Al at 1.873, 2 Al at 1.926", "bader_charge_e": -2.22, "moment_muB": 0.41, "slab_gap_eV": 1.59, "ionisation_energy_of_the_highest_filled_level_which_may_be_a_surface_state_eV": {"upper_face": 5.15, "lower_face": 5.29}, "moment_muB_per_cell": 1.0, "starts_on_the_coarser_mesh": [{"start": "one of the search's", "energy_eV": 0.57, "face": "upper", "height_over_the_host's_outermost_atom_ang": -0.74, "neighbours_ang": "2 Al at 1.852, 1 Al at 1.971, 1 Al at 1.981"}, {"start": "one of the search's", "energy_eV": 0.58, "face": "upper", "height_over_the_host's_outermost_atom_ang": 0.06, "neighbours_ang": "1 Al at 1.871, 2 Al at 1.917"}, {"start": "a trial of moments", "energy_eV": 0.33, "face": "upper", "height_over_the_host's_outermost_atom_ang": -0.74, "neighbours_ang": "2 Al at 1.861, 1 Al at 1.982, 1 Al at 2.005", "moment_muB": 0.32}, {"start": "a trial of moments", "ended": "as the one given"}, {"start": "a shake of the best", "energy_eV": 0.0}], "structure": {"cell_ang": [[6.21, -4.975, 0.0], [6.21, 4.975, 0.0], [0.0, 0.0, 21.5]], "atoms_ang": ["Al -0.001 0.865 6.569", "N -0.001 -2.383 6.313", "Al 1.552 -1.792 7.030", "N 1.552 -4.875 7.106", "Al 1.552 -0.028 9.019", "N 1.552 -1.898 8.987", "Al 3.104 -2.476 9.835", "N 3.104 -4.375 9.835", "Al 3.104 0.011 11.628", "N 3.104 -1.887 11.628", "Al 4.661 -2.488 12.487", "N 4.660 -4.379 12.520", "Al 4.665 0.046 14.368", "N 4.654 -1.845 14.304", "Al 6.209 -2.500 15.031", "Al 3.104 0.865 6.570", "N 3.104 -2.383 6.313", "Al 4.657 -1.791 7.030", "N 4.657 -4.875 7.105", "Al 4.657 -0.029 9.020", "N 4.657 -1.899 8.987", "Al 6.209 -2.476 9.835", "N 6.209 -4.375 9.835", "Al 6.209 0.011 11.628", "N 6.209 -1.887 11.628", "Al 7.757 -2.488 12.487", "N 7.758 -4.379 12.520", "Al 7.753 0.046 14.368", "N 7.765 -1.845 14.304", "Al 9.299 -2.617 14.950", "N 9.348 -4.361 15.164", "Al 6.209 0.865 6.571", "N 6.209 -2.382 6.313", "Al 7.762 -1.791 7.030", "N 7.761 -4.875 7.105", "Al 7.761 -0.029 9.020", "N 7.761 -1.899 8.987", "Al 9.314 -2.476 9.835", "N 9.314 -4.375 9.835", "Al 9.314 0.011 11.628", "N 9.314 -1.887 11.628", "Al 10.864 -2.494 12.475", "N 10.867 -4.378 12.493", "Al 10.809 0.008 14.398", "N 10.849 -1.885 14.307", "Al 12.419 -2.596 14.941", "N 12.419 -4.352 15.140", "Al 9.314 0.865 6.570", "N 9.314 -2.383 6.313", "Al 10.866 -1.792 7.030", "N 10.866 -4.875 7.106", "Al 10.866 -0.028 9.019", "N 10.866 -1.898 8.987", "Al 12.419 -2.476 9.835", "N 12.419 -4.375 9.835", "Al 12.419 0.011 11.628", "N 12.419 -1.887 11.628", "Al 13.974 -2.494 12.475", "N 13.971 -4.378 12.493", "Al 14.028 0.008 14.398", "N 13.989 -1.885 14.307", "Al 15.539 -2.617 14.950", "N 15.490 -4.361 15.164", "C 6.209 -4.359 15.263"]}}, "clean_slab_r2SCAN": {"slab_gap_eV": 3.51, "ionisation_energy_of_the_highest_filled_level_which_may_be_a_surface_state_eV": 5.92, "largest_move_from_the_crystal's_sites_ang": 0.91}, "rigid_opening_with_guests_r2SCAN": {"columns": ["opening_ang", "energy_J_per_m2", "traction_GPa", "gap_eV", "largest_moment_muB"], "rows": ["0 | 0.0 | 0.01 | 0.86 | 0.35", "0.25 | 0.576 | 37.9 | 0.77 | 0.35", "0.45 | 1.415 | 43.9 | 0.72 | 0.35", "0.65 | 2.274 | 41.1 | 0.72 | 0.34", "0.9 | 3.212 | 33.6 | 0.76 | 0.34", "1.4 | 4.503 | 18.7 | 0.83 | 0.36", "2.2 | 5.396 | 5.93 | 0.78 | 0.39", "apart | 5.807 | – | 0.84 | 0.4"]}, "rigid_opening_clean_r2SCAN": {"columns": ["opening_ang", "energy_J_per_m2", "traction_GPa", "gap_eV"], "rows": ["0 | 0.0 | 0.0 | 4.93", "0.25 | 0.578 | 38.1 | 4.64", "0.45 | 1.426 | 44.5 | 4.35", "0.65 | 2.302 | 42.3 | 4.01", "0.9 | 3.273 | 35.0 | 3.47", "1.4 | 4.626 | 19.7 | 2.49", "2.2 | 5.569 | 6.28 | 1.83", "apart | 6.005 | – | 1.73"]}, "notes_on_the_results": {"doubts": ["The clean slab's relaxation reaches its held middle, whose bonds changed by up to 1.4% and whose forces reach 0.5 eV/Å. So a thicker slab may give a lower work."]}, "run_times": ["r²SCAN relaxation of the crystal, in VASP (4 atoms): 196 s on 16 vCPUs (AMD EPYC).", "a search of cuts and their faces on the learned potential PET-MAD (16 atoms): 125 s on 16 vCPUs (AMD EPYC).", "r²SCAN relaxation of a slab, in VASP, 2 runs (16 atoms): 266 to 466 s each on 16 vCPUs (AMD EPYC).", "r²SCAN relaxation of a slab, from a shake, in VASP (16 atoms): 495 s on 16 vCPUs (AMD EPYC).", "a search of faces in a wider cell on the learned potential PET-MAD (64 atoms): 728 s on 16 vCPUs (AMD EPYC).", "r²SCAN relaxation of a slab, in VASP, 5 runs (64 atoms): 514 to 2,298 s each on 32 vCPUs (AMD EPYC, Intel Xeon).", "r²SCAN relaxation of a slab, from a shake, in VASP, 2 runs (64 atoms): 3,461 to 3,745 s each on 32 vCPUs (AMD EPYC).", "a search of a guest's sites on the learned potential PET-MAD (64 atoms): 457 s on 16 vCPUs (AMD EPYC).", "r²SCAN single point of the closed cell, in VASP, 5 runs (64 atoms): 88 to 1,155 s each on 32 vCPUs (AMD EPYC, Intel Xeon).", "r²SCAN single point of a slab, in VASP, 6 runs (64 atoms): 296 to 3,045 s each on 32 vCPUs (AMD EPYC).", "r²SCAN single point of a partly opened cut, in VASP, 12 runs (64 atoms): 334 to 3,370 s each on 32 vCPUs (AMD EPYC, Intel Xeon).", "PBEsol relaxation of the crystal, in VASP (4 atoms): 38 s on 16 vCPUs (AMD EPYC).", "PBEsol single point of the closed cell, in VASP, 2 runs (64 atoms): 258 to 795 s each on 32 vCPUs (AMD EPYC, Intel Xeon).", "PBEsol single point of a slab, in VASP, 4 runs (64 atoms): 474 to 1,184 s each on 32 vCPUs (AMD EPYC).", "PBEsol single point of a partly opened cut, in VASP, 2 runs (64 atoms): 343 to 904 s each on 32 vCPUs (AMD EPYC, Intel Xeon).", "r²SCAN+rVV10 single point of the closed cell, in VASP, 2 runs (64 atoms): 637 to 1,363 s each on 32 vCPUs (AMD EPYC).", "r²SCAN+rVV10 single point of a slab, in VASP, 4 runs (64 atoms): 865 to 2,718 s each on 32 vCPUs (AMD EPYC, Intel Xeon).", "r²SCAN+rVV10 single point of a partly opened cut, in VASP, 2 runs (64 atoms): 528 to 1,318 s each on 32 vCPUs (AMD EPYC).", "HSE06 single point of the closed cell, in VASP, 2 runs (64 atoms): 988 to 1,521 s each on 32 vCPUs (AMD EPYC, Intel Xeon).", "HSE06 single point of a slab, in VASP, 2 runs (64 atoms): 2,573 to 5,557 s each on 32 vCPUs (AMD EPYC).", "r²SCAN relaxation of the crystal with its guest, in VASP, 2 runs (64 atoms): 789 to 1,109 s each on 32 vCPUs (AMD EPYC, Intel Xeon).", "r²SCAN relaxation of the crystal with its guest, from a shake, in VASP (64 atoms): 3,666 s on 32 vCPUs (AMD EPYC)."]}